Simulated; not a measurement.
{"series": "Reactions of MoCl5 in the gas: exchange at Mo–Cl", "what_changes": "the other molecule", "about": "These values are gathered from the members' own records, and the series may have further members that aren't given here. A pair of members is compared in the methods that have both. The methods disagree on it if two put it in opposite orders, each by more than any stated margin, and it's otherwise too close to tell if one is within that margin. Signs are counted likewise. A percentage is null where the mean size is within the margin. Agreement between methods doesn't show that they're right.", "quantities": [{"quantity": "the reaction's enthalpy at 298 K, in kJ/mol", "methods_and_checks": ["Single points in def2-TZVPD in PySCF, on ωB97X-D3(BJ) structures (or in a few cases ωB97X-V's) that the learned potential OrbMol-v2 proposed, with harmonic thermal terms. Each is one reaction of free molecules in the gas, which was listed by rule, and the pair may react faster in another way. Against measurements on small molecules, ωB97M-V missed three of our five marks. Its reaction enthalpies are off by 7 kJ/mol on average (8%) in 27 cases with no transition metal, which passed, and by 20 (24%) in 14 with one, which missed. Its 16 rates of abstraction are off threefold on average, which passed. Its 12 other rates are off twentyfold, and their changes between like cases by 106%, which missed. The worst are its only two of transition metals: Ti(NMe2)4 with NH3 is ten million times too slow, for no known reason, and Fe(CO)4 with H2, which changes spin, 20,000 times too fast. Its 20 activation energies are off by 7 kJ/mol (42%), which missed. In that order CCSD(T), which lacks that Ti case, is off by 6%, 16%, elevenfold, eightfold and 21%. Four more cases have no calculated rate. Nearly all the rates are of silanes and germanes, and none is of Mo, W, Ru, Rh or Ir, nor of an exchange between centres, a silylation, an addition to an oxo or a transfer of O."], "members": [{"member": "MoCl5 + (CH3)2NNH2 → Mo(CH3N(CH3)NH)Cl4 + HCl", "note": "Its own record has doubts.", "ωB97M-V": -79.6, "PW6B95-D3(BJ)": -68.1, "PBE0-D3(BJ)": -68.7, "r²SCAN-D4": -58.1}, {"member": "MoCl5 + (CH3)3CNH2 → Mo((CH3)3CNH)Cl4 + HCl", "ωB97M-V": -38.7, "PW6B95-D3(BJ)": -32.5, "PBE0-D3(BJ)": -35.5, "r²SCAN-D4": -29.9}, {"member": "MoCl5 + Al(C2H5)3 → Mo(C2H5)Cl4 + Al(C2H5)2Cl", "note": "Its own record has doubts.", "ωB97M-V": -123.6, "PW6B95-D3(BJ)": -116.2, "PBE0-D3(BJ)": -113.5, "r²SCAN-D4": -105.6}, {"member": "MoCl5 + Al(CH3)3 → Mo(CH3)Cl4 + Al(CH3)2Cl", "ωB97M-V": -99.8, "PW6B95-D3(BJ)": -89.8, "PBE0-D3(BJ)": -90.3, "r²SCAN-D4": -84.9}, {"member": "MoCl5 + Al(N(CH3)2)3 → Mo(N(CH3)2)Cl4 + Al(N(CH3)2)2Cl", "note": "Its own record has doubts.", "ωB97M-V": -124.3, "PW6B95-D3(BJ)": -119.3, "PBE0-D3(BJ)": -122.1, "r²SCAN-D4": -120.0}, {"member": "MoCl5 + AlH(CH3)2 → MoHCl4 + Al(CH3)2Cl", "ωB97M-V": -126.6, "PW6B95-D3(BJ)": -111.7, "PBE0-D3(BJ)": -114.8, "r²SCAN-D4": -105.9}, {"member": "MoCl5 + AlH3 → MoHCl4 + AlH2Cl", "note": "Its own record has doubts.", "ωB97M-V": -117.3, "PW6B95-D3(BJ)": -102.6, "PBE0-D3(BJ)": -105.3, "r²SCAN-D4": -96.8}, {"member": "MoCl5 + AlI3 → MoCl4I + AlClI2", "ωB97M-V": -19.6, "PW6B95-D3(BJ)": -24.1, "PBE0-D3(BJ)": -20.4, "r²SCAN-D4": -20.7}, {"member": "MoCl5 + BH3 → MoHCl4 + BH2Cl", "note": "Its own record has doubts.", "ωB97M-V": -53.0, "PW6B95-D3(BJ)": -41.0, "PBE0-D3(BJ)": -45.0, "r²SCAN-D4": -32.8}, {"member": "MoCl5 + CH3C(O)OH → Mo(CH3C(O)O)Cl4 + HCl", "ωB97M-V": -31.8, "PW6B95-D3(BJ)": -22.2, "PBE0-D3(BJ)": -17.8, "r²SCAN-D4": -34.8}, {"member": "MoCl5 + CH3CH(CH3)OH → Mo(CH3CH(CH3)O)Cl4 + HCl", "ωB97M-V": -62.3, "PW6B95-D3(BJ)": -51.2, "PBE0-D3(BJ)": -50.7, "r²SCAN-D4": -52.5}, {"member": "MoCl5 + CH3CH2OH → Mo(CH3CH2O)Cl4 + HCl", "ωB97M-V": -57.2, "PW6B95-D3(BJ)": -46.1, "PBE0-D3(BJ)": -45.6, "r²SCAN-D4": -48.5}, {"member": "MoCl5 + CH3OH → Mo(CH3O)Cl4 + HCl", "ωB97M-V": -48.6, "PW6B95-D3(BJ)": -37.9, "PBE0-D3(BJ)": -37.3, "r²SCAN-D4": -40.9}, {"member": "MoCl5 + CH3SH → Mo(CH3S)Cl4 + HCl", "ωB97M-V": -35.0, "PW6B95-D3(BJ)": -40.2, "PBE0-D3(BJ)": -41.9, "r²SCAN-D4": -40.2}, {"member": "MoCl5 + Ga(CH3)3 → Mo(CH3)Cl4 + Ga(CH3)2Cl", "note": "Its own record has doubts.", "ωB97M-V": -77.3, "PW6B95-D3(BJ)": -69.1, "PBE0-D3(BJ)": -69.4, "r²SCAN-D4": -63.5}, {"member": "MoCl5 + GeH4 → MoHCl4 + GeH3Cl", "ωB97M-V": -19.7, "PW6B95-D3(BJ)": -5.7, "PBE0-D3(BJ)": -8.5, "r²SCAN-D4": 5.2}, {"member": "MoCl5 + H2O2 → Mo(OOH)Cl4 + HCl", "ωB97M-V": -29.7, "PW6B95-D3(BJ)": -21.5, "PBE0-D3(BJ)": -20.5, "r²SCAN-D4": -35.6}, {"member": "MoCl5 + HBr → MoBrCl4 + HCl", "ωB97M-V": -6.0, "PW6B95-D3(BJ)": -9.3, "PBE0-D3(BJ)": -8.7, "r²SCAN-D4": -5.7}, {"member": "MoCl5 + HCOOH → Mo(HCOO)Cl4 + HCl", "ωB97M-V": -14.9, "PW6B95-D3(BJ)": -5.1, "PBE0-D3(BJ)": 0.2, "r²SCAN-D4": -16.3}, {"member": "MoCl5 + HI → MoCl4I + HCl", "ωB97M-V": -7.5, "PW6B95-D3(BJ)": -16.2, "PBE0-D3(BJ)": -14.8, "r²SCAN-D4": -8.9}, {"member": "MoCl5 + HN(CH3)2 → Mo(N(CH3)2)Cl4 + HCl", "ωB97M-V": -43.7, "PW6B95-D3(BJ)": -37.3, "PBE0-D3(BJ)": -38.4, "r²SCAN-D4": -37.5}, {"member": "MoCl5 + In(CH3)3 → Mo(CH3)Cl4 + In(CH3)2Cl", "ωB97M-V": -88.9, "PW6B95-D3(BJ)": -81.6, "PBE0-D3(BJ)": -81.9, "r²SCAN-D4": -77.8}, {"member": "MoCl5 + N2H4 → Mo(NH2NH)Cl4 + HCl", "note": "Its own record has doubts.", "ωB97M-V": -64.7, "PW6B95-D3(BJ)": -54.8, "PBE0-D3(BJ)": -56.1, "r²SCAN-D4": -54.8}, {"member": "MoCl5 + PH3 → Mo(PH2)Cl4 + HCl", "ωB97M-V": 11.5, "PW6B95-D3(BJ)": 12.2, "PBE0-D3(BJ)": 7.8, "r²SCAN-D4": 20.0}, {"member": "MoCl5 + Si2Cl6 → Mo(SiCl3)Cl4 + SiCl4", "note": "Its own record has doubts.", "ωB97M-V": -58.0, "PW6B95-D3(BJ)": -48.3, "PBE0-D3(BJ)": -38.9, "r²SCAN-D4": -27.1}, {"member": "MoCl5 + Si2H6 → Mo(SiH3)Cl4 + SiH3Cl", "ωB97M-V": -73.5, "PW6B95-D3(BJ)": -55.6, "PBE0-D3(BJ)": -50.2, "r²SCAN-D4": -33.1}, {"member": "MoCl5 + Si2H6 → MoHCl4 + SiH3SiH2Cl", "ωB97M-V": -40.0, "PW6B95-D3(BJ)": -24.5, "PBE0-D3(BJ)": -27.8, "r²SCAN-D4": -15.3}, {"member": "MoCl5 + SiH(CH3)3 → MoHCl4 + SiCl(CH3)3", "ωB97M-V": -70.1, "PW6B95-D3(BJ)": -52.8, "PBE0-D3(BJ)": -57.3, "r²SCAN-D4": -45.9}, {"member": "MoCl5 + SiH2Cl2 → Mo(SiHCl2)Cl4 + HCl", "note": "Its own record has doubts.", "ωB97M-V": 20.5, "PW6B95-D3(BJ)": 25.0, "PBE0-D3(BJ)": 26.1, "r²SCAN-D4": 49.7}, {"member": "MoCl5 + SiH2Cl2 → MoHCl4 + SiHCl3", "ωB97M-V": -49.0, "PW6B95-D3(BJ)": -32.8, "PBE0-D3(BJ)": -36.6, "r²SCAN-D4": -26.0}, {"member": "MoCl5 + SiH2I2 → MoCl4I + SiH2ClI", "ωB97M-V": -23.1, "PW6B95-D3(BJ)": -28.1, "PBE0-D3(BJ)": -24.0, "r²SCAN-D4": -23.0}, {"member": "MoCl5 + SiH3N(CH3)2 → Mo(N(CH3)2)Cl4 + SiH3Cl", "note": "Its own record has doubts.", "ωB97M-V": -83.2, "PW6B95-D3(BJ)": -79.5, "PBE0-D3(BJ)": -80.5, "r²SCAN-D4": -79.8}, {"member": "MoCl5 + SiH4 → Mo(SiH3)Cl4 + HCl", "ωB97M-V": 19.3, "PW6B95-D3(BJ)": 31.4, "PBE0-D3(BJ)": 27.7, "r²SCAN-D4": 52.4}, {"member": "MoCl5 + SiHCl3 → Mo(SiCl3)Cl4 + HCl", "note": "Its own record has doubts.", "ωB97M-V": 37.1, "PW6B95-D3(BJ)": 38.8, "PBE0-D3(BJ)": 40.1, "r²SCAN-D4": 62.3}, {"member": "MoCl5 + Zn(C2H5)2 → Mo(C2H5)Cl4 + Zn(C2H5)Cl", "note": "Its own record has doubts.", "ωB97M-V": -111.1, "PW6B95-D3(BJ)": -104.0, "PBE0-D3(BJ)": -101.7, "r²SCAN-D4": -90.9}], "agreement": {"margin": 4.0, "all methods": {"on_each_member's_sign": {"agree": 33, "disagree": 1, "too_close_to_tell": 1}, "on_each_pair's_order": {"agree": 509, "disagree": 36, "too_close_to_tell": 50}}, "PW6B95-D3(BJ) against ωB97M-V": {"on_each_member's_sign": {"agree": 35, "disagree": 0}, "on_each_pair's_order": {"agree": 545, "disagree": 8, "too_close_to_tell": 42}, "mean_difference": 7.65, "mean_absolute_difference_as_percent_of_the_mean_size": 16.3, "mean_absolute_difference_in_changes_between_members_as_percent_of_their_mean_size": 15.2}, "PBE0-D3(BJ) against ωB97M-V": {"on_each_member's_sign": {"agree": 34, "disagree": 0, "too_close_to_tell": 1}, "on_each_pair's_order": {"agree": 541, "disagree": 9, "too_close_to_tell": 45}, "mean_difference": 7.63, "mean_absolute_difference_as_percent_of_the_mean_size": 15.9, "mean_absolute_difference_in_changes_between_members_as_percent_of_their_mean_size": 15.3}, "r²SCAN-D4 against ωB97M-V": {"on_each_member's_sign": {"agree": 34, "disagree": 1}, "on_each_pair's_order": {"agree": 522, "disagree": 31, "too_close_to_tell": 42}, "mean_difference": 13.3, "mean_absolute_difference_as_percent_of_the_mean_size": 25.5, "mean_absolute_difference_in_changes_between_members_as_percent_of_their_mean_size": 28.0}}}, {"quantity": "the enthalpy of the fastest path's highest saddle over the free reactants at 298 K, in kJ/mol", "methods_and_checks": ["Single points in def2-TZVPD in PySCF, on ωB97X-D3(BJ) structures (or in a few cases ωB97X-V's) that the learned potential OrbMol-v2 proposed, with harmonic thermal terms. Each is one reaction of free molecules in the gas, which was listed by rule, and the pair may react faster in another way. Against measurements on small molecules, ωB97M-V missed three of our five marks. Its reaction enthalpies are off by 7 kJ/mol on average (8%) in 27 cases with no transition metal, which passed, and by 20 (24%) in 14 with one, which missed. Its 16 rates of abstraction are off threefold on average, which passed. Its 12 other rates are off twentyfold, and their changes between like cases by 106%, which missed. The worst are its only two of transition metals: Ti(NMe2)4 with NH3 is ten million times too slow, for no known reason, and Fe(CO)4 with H2, which changes spin, 20,000 times too fast. Its 20 activation energies are off by 7 kJ/mol (42%), which missed. In that order CCSD(T), which lacks that Ti case, is off by 6%, 16%, elevenfold, eightfold and 21%. Four more cases have no calculated rate. Nearly all the rates are of silanes and germanes, and none is of Mo, W, Ru, Rh or Ir, nor of an exchange between centres, a silylation, an addition to an oxo or a transfer of O."], "members": [{"member": "MoCl5 + (CH3)2NNH2 → Mo(CH3N(CH3)NH)Cl4 + HCl", "note": "Its own record has doubts.", "ωB97M-V": -50.6, "PW6B95-D3(BJ)": -46.6, "PBE0-D3(BJ)": -52.8, "r²SCAN-D4": -56.2}, {"member": "MoCl5 + (CH3)3CNH2 → Mo((CH3)3CNH)Cl4 + HCl", "ωB97M-V": 15.7, "PW6B95-D3(BJ)": 15.1, "PBE0-D3(BJ)": 6.9, "r²SCAN-D4": 6.5}, {"member": "MoCl5 + Al(N(CH3)2)3 → Mo(N(CH3)2)Cl4 + Al(N(CH3)2)2Cl", "note": "Its own record has doubts.", "ωB97M-V": -120.2, "PW6B95-D3(BJ)": -131.1, "PBE0-D3(BJ)": -123.6, "r²SCAN-D4": -132.4}, {"member": "MoCl5 + BH3 → MoHCl4 + BH2Cl", "note": "Its own record has doubts.", "ωB97M-V": -54.3, "PW6B95-D3(BJ)": -44.3, "PBE0-D3(BJ)": -47.6, "r²SCAN-D4": -34.1}, {"member": "MoCl5 + CH3CH(CH3)OH → Mo(CH3CH(CH3)O)Cl4 + HCl", "ωB97M-V": -10.3, "PW6B95-D3(BJ)": -6.3, "PBE0-D3(BJ)": -12.8, "r²SCAN-D4": -22.2}, {"member": "MoCl5 + CH3CH2OH → Mo(CH3CH2O)Cl4 + HCl", "ωB97M-V": -6.3, "PW6B95-D3(BJ)": -3.8, "PBE0-D3(BJ)": -9.7, "r²SCAN-D4": -20.2}, {"member": "MoCl5 + CH3OH → Mo(CH3O)Cl4 + HCl", "ωB97M-V": -1.7, "PW6B95-D3(BJ)": 2.0, "PBE0-D3(BJ)": -4.2, "r²SCAN-D4": -15.7}, {"member": "MoCl5 + CH3SH → Mo(CH3S)Cl4 + HCl", "ωB97M-V": 4.8, "PW6B95-D3(BJ)": -5.5, "PBE0-D3(BJ)": -15.6, "r²SCAN-D4": -15.6}, {"member": "MoCl5 + Ga(CH3)3 → Mo(CH3)Cl4 + Ga(CH3)2Cl", "note": "Its own record has doubts.", "ωB97M-V": -22.7, "PW6B95-D3(BJ)": -26.1, "PBE0-D3(BJ)": -24.1, "r²SCAN-D4": -26.8}, {"member": "MoCl5 + GeH4 → MoHCl4 + GeH3Cl", "ωB97M-V": 61.4, "PW6B95-D3(BJ)": 58.0, "PBE0-D3(BJ)": 58.1, "r²SCAN-D4": 69.1}, {"member": "MoCl5 + H2O2 → Mo(OOH)Cl4 + HCl", "ωB97M-V": 18.5, "PW6B95-D3(BJ)": 19.7, "PBE0-D3(BJ)": 11.8, "r²SCAN-D4": -6.1}, {"member": "MoCl5 + HBr → MoBrCl4 + HCl", "ωB97M-V": 20.4, "PW6B95-D3(BJ)": 11.2, "PBE0-D3(BJ)": 4.5, "r²SCAN-D4": 2.6}, {"member": "MoCl5 + HI → MoCl4I + HCl", "ωB97M-V": 28.2, "PW6B95-D3(BJ)": 13.8, "PBE0-D3(BJ)": 8.1, "r²SCAN-D4": 9.9}, {"member": "MoCl5 + HN(CH3)2 → Mo(N(CH3)2)Cl4 + HCl", "ωB97M-V": 15.7, "PW6B95-D3(BJ)": 16.1, "PBE0-D3(BJ)": 8.8, "r²SCAN-D4": 4.6}, {"member": "MoCl5 + N2H4 → Mo(NH2NH)Cl4 + HCl", "note": "Its own record has doubts.", "ωB97M-V": -36.2, "PW6B95-D3(BJ)": -31.3, "PBE0-D3(BJ)": -38.4, "r²SCAN-D4": -44.4}, {"member": "MoCl5 + PH3 → Mo(PH2)Cl4 + HCl", "ωB97M-V": 55.5, "PW6B95-D3(BJ)": 51.2, "PBE0-D3(BJ)": 37.6, "r²SCAN-D4": 48.9}, {"member": "MoCl5 + Si2H6 → MoHCl4 + SiH3SiH2Cl", "ωB97M-V": 44.6, "PW6B95-D3(BJ)": 38.9, "PBE0-D3(BJ)": 39.5, "r²SCAN-D4": 52.5}, {"member": "MoCl5 + SiH(CH3)3 → MoHCl4 + SiCl(CH3)3", "ωB97M-V": 12.0, "PW6B95-D3(BJ)": 11.0, "PBE0-D3(BJ)": 8.3, "r²SCAN-D4": 19.2}, {"member": "MoCl5 + SiH2Cl2 → Mo(SiHCl2)Cl4 + HCl", "note": "Its own record has doubts.", "ωB97M-V": 90.1, "PW6B95-D3(BJ)": 82.6, "PBE0-D3(BJ)": 74.7, "r²SCAN-D4": 80.7}, {"member": "MoCl5 + SiH2Cl2 → MoHCl4 + SiHCl3", "ωB97M-V": 43.8, "PW6B95-D3(BJ)": 36.0, "PBE0-D3(BJ)": 33.9, "r²SCAN-D4": 41.6}, {"member": "MoCl5 + SiH2I2 → MoCl4I + SiH2ClI", "ωB97M-V": 61.6, "PW6B95-D3(BJ)": 44.2, "PBE0-D3(BJ)": 48.2, "r²SCAN-D4": 59.1}, {"member": "MoCl5 + SiH3N(CH3)2 → Mo(N(CH3)2)Cl4 + SiH3Cl", "note": "Its own record has doubts.", "ωB97M-V": 0.6, "PW6B95-D3(BJ)": -4.5, "PBE0-D3(BJ)": 0.3, "r²SCAN-D4": 6.2}, {"member": "MoCl5 + SiH4 → Mo(SiH3)Cl4 + HCl", "ωB97M-V": 79.8, "PW6B95-D3(BJ)": 74.7, "PBE0-D3(BJ)": 65.0, "r²SCAN-D4": 74.5}, {"member": "MoCl5 + SiHCl3 → Mo(SiCl3)Cl4 + HCl", "note": "Its own record has doubts.", "ωB97M-V": 106.1, "PW6B95-D3(BJ)": 97.1, "PBE0-D3(BJ)": 91.0, "r²SCAN-D4": 97.8}, {"member": "MoCl5 + Zn(C2H5)2 → Mo(C2H5)Cl4 + Zn(C2H5)Cl", "note": "Its own record has doubts.", "ωB97M-V": -22.6, "PW6B95-D3(BJ)": -30.6, "PBE0-D3(BJ)": -24.3, "r²SCAN-D4": -26.7}], "agreement": {"margin": 4.0, "all methods": {"on_each_member's_sign": {"agree": 19, "disagree": 3, "too_close_to_tell": 3}, "on_each_pair's_order": {"agree": 263, "disagree": 16, "too_close_to_tell": 21}}, "PW6B95-D3(BJ) against ωB97M-V": {"on_each_member's_sign": {"agree": 21, "disagree": 1, "too_close_to_tell": 3}, "on_each_pair's_order": {"agree": 272, "disagree": 4, "too_close_to_tell": 24}, "mean_difference": -3.7, "mean_absolute_difference_as_percent_of_the_mean_size": 15.6, "mean_absolute_difference_in_changes_between_members_as_percent_of_their_mean_size": 13.5}, "PBE0-D3(BJ) against ωB97M-V": {"on_each_member's_sign": {"agree": 22, "disagree": 1, "too_close_to_tell": 2}, "on_each_pair's_order": {"agree": 273, "disagree": 4, "too_close_to_tell": 23}, "mean_difference": -7.61, "mean_absolute_difference_as_percent_of_the_mean_size": 20.7, "mean_absolute_difference_in_changes_between_members_as_percent_of_their_mean_size": 14.3}, "r²SCAN-D4 against ωB97M-V": {"on_each_member's_sign": {"agree": 20, "disagree": 2, "too_close_to_tell": 3}, "on_each_pair's_order": {"agree": 273, "disagree": 6, "too_close_to_tell": 21}, "mean_difference": -6.44, "mean_absolute_difference_as_percent_of_the_mean_size": 26.3, "mean_absolute_difference_in_changes_between_members_as_percent_of_their_mean_size": 20.2}}}]}